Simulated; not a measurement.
{"material": "amorphous Si₃₈Sr₃₄La₂₈ oxide", "family": "silicate, aluminate and oxynitride glasses", "design": {"Al": 0, "Mg": 0, "Sr": 34, "La": 28, "Y": 0, "Sc": 0, "Ta": 0, "Ti": 0, "nitrogen": 0}, "nominal_atomic_percent": {"Si": 15.08, "Sr": 13.49, "La": 11.11, "O": 60.32}, "method": "One small cell of this glass, which a learned potential quenched from the melt. r²SCAN in the DFT code relaxed the atoms without spin, in a cell whose volume the potential had set, and HSE06 was run on the result. A gap lies between a cell's highest filled and lowest empty levels at Γ, so tail and defect states count. The formation energy is from the elements' crystals and O₂ and N₂ molecules, with no correction. The quench is many orders of magnitude faster than any real melt's, and the glass has no hydrogen or pores, so a deposited film may be denser or lighter. This composition may crystallise or unmix when it is really melted.", "check_against_measurements": "None of these values has been checked against measurements.", "atoms_in_the_cell": {"La": 10, "O": 50, "Si": 12, "Sr": 11}, "shows_crystalline_order": false, "formation_energy_ev_per_atom": -3.329, "r2scan_gap_ev": 4.237, "hse06_gap_ev": 5.268, "relaxation": {"converged": true, "steps": 12, "energy_change_ev": -0.129, "largest_force_left_ev_per_angstrom": 0.062}, "structure_from_the_learned_potential": {"cubic_cell_side_angstrom": 10.902, "positions_angstrom": {"La": [[1.926, 0.953, 7.35], [6.65, 3.636, 9.958], [2.72, 10.341, 0.317], [2.973, 0.456, 3.907], [4.985, 8.204, 2.389], [5.055, 9.272, 6.869], [6.528, 1.632, 5.901], [6.408, 0.975, 1.905], [10.291, 2.209, 4.674], [5.966, 4.233, 2.986]], "O": [[8.591, 2.527, 9.356], [0.729, 0.545, 5.446], [5.311, 7.842, 4.974], [2.553, 8.136, 1.432], [0.128, 7.485, 9.316], [5.577, 0.757, 10.54], [7.976, 6.017, 6.387], [1.735, 4.887, 8.331], [9.495, 5.521, 1.412], [10.539, 2.975, 1.494], [6.379, 7.789, 8.563], [3.482, 0.09, 9.034], [3.84, 0.248, 6.02], [8.357, 0.625, 4.142], [10.121, 4.353, 3.597], [8.275, 0.149, 0.878], [0.594, 7.462, 3.046], [7.708, 5.604, 10.472], [6.818, 9.655, 3.054], [8.027, 3.352, 2.015], [8.669, 7.856, 0.568], [7.555, 3.744, 4.962], [3.826, 7.898, 8.552], [5.563, 5.239, 5.484], [9.246, 9.343, 8.758], [5.327, 3.383, 0.973], [4.46, 2.524, 8.821], [1.245, 3.328, 6.194], [7.019, 10.124, 5.791], [1.178, 10.106, 2.454], [1.858, 1.873, 0.656], [4.838, 5.652, 9.531], [10.09, 4.049, 7.799], [0.83, 9.653, 7.954], [0.305, 5.814, 6.199], [1.557, 2.512, 3.306], [0.337, 9.839, 10.614], [4.207, 5.978, 3.405], [4.239, 10.575, 2.041], [9.009, 8.969, 4.47], [2.865, 8.829, 3.983], [1.765, 4.472, 1.503], [5.368, 2.018, 3.893], [6.55, 3.876, 7.41], [10.842, 1.569, 8.462], [3.243, 6.252, 5.848], [7.073, 6.335, 2.181], [5.947, 0.367, 8.008], [8.924, 1.834, 6.725], [5.21, 8.081, 10.887]], "Si": [[9.457, 4.049, 2.146], [5.064, 7.289, 9.449], [7.045, 4.754, 6.127], [4.544, 6.443, 4.94], [7.743, 9.986, 4.334], [4.878, 0.955, 9.094], [0.654, 4.523, 7.156], [9.565, 2.506, 8.07], [1.293, 2.929, 1.762], [1.761, 8.602, 2.827], [8.112, 6.392, 0.93], [10.807, 9.107, 9.216]], "Sr": [[9.666, 9.489, 2.058], [1.73, 5.152, 4.076], [9.695, 10.283, 6.555], [7.207, 9.634, 10.119], [8.681, 6.756, 8.55], [10.143, 1.189, 10.772], [0.745, 6.594, 0.605], [4.062, 4.571, 7.461], [9.423, 6.563, 4.545], [3.31, 3.886, 10.622], [1.767, 7.375, 7.462]]}}, "structure_relaxed_by_dft": {"cubic_cell_side_angstrom": 10.902, "positions_angstrom": {"La": [[1.928, 0.992, 7.348], [6.665, 3.661, 9.983], [2.794, 10.296, 0.299], [2.864, 0.411, 3.914], [4.943, 8.237, 2.448], [5.028, 9.287, 6.919], [6.561, 1.677, 5.92], [6.389, 0.974, 1.922], [10.273, 2.24, 4.682], [6.058, 4.246, 3.02]], "O": [[8.596, 2.516, 9.372], [0.739, 0.559, 5.417], [5.249, 7.834, 5.01], [2.54, 8.115, 1.432], [0.139, 7.5, 9.219], [5.46, 0.752, 10.582], [7.947, 6.099, 6.41], [1.717, 4.921, 8.235], [9.601, 5.349, 1.178], [10.565, 2.815, 1.543], [6.345, 7.821, 8.63], [3.505, 0.019, 8.967], [3.789, 0.242, 6.006], [8.348, 0.637, 4.168], [10.116, 4.384, 3.523], [8.257, 0.122, 0.88], [0.53, 7.458, 2.993], [7.59, 5.666, 10.519], [6.812, 9.661, 3.087], [8.063, 3.299, 1.972], [8.856, 7.772, 0.544], [7.624, 3.813, 5.005], [3.797, 7.81, 8.521], [5.565, 5.231, 5.496], [9.26, 9.396, 8.788], [5.384, 3.372, 1.004], [4.405, 2.511, 8.814], [1.104, 3.325, 6.167], [6.993, 10.147, 5.815], [1.163, 10.083, 2.459], [1.954, 1.838, 0.703], [4.843, 5.655, 9.63], [10.046, 4.111, 7.815], [0.812, 9.683, 7.898], [0.25, 5.842, 6.145], [1.596, 2.528, 3.322], [0.397, 9.815, 10.574], [4.262, 5.974, 3.376], [4.234, 10.527, 2.096], [8.992, 8.988, 4.502], [2.805, 8.747, 3.987], [1.735, 4.435, 1.468], [5.476, 2.064, 3.919], [6.577, 3.927, 7.444], [10.887, 1.655, 8.498], [3.199, 6.157, 5.788], [7.36, 6.304, 2.307], [5.976, 0.398, 8.058], [8.97, 1.858, 6.751], [5.111, 8.132, 0.013]], "Si": [[9.506, 3.979, 2.077], [5.028, 7.297, 9.494], [7.065, 4.806, 6.163], [4.529, 6.41, 4.929], [7.731, 10.004, 4.37], [4.849, 0.952, 9.098], [0.591, 4.563, 7.114], [9.587, 2.548, 8.1], [1.322, 2.885, 1.769], [1.719, 8.57, 2.806], [8.234, 6.344, 0.938], [10.829, 9.119, 9.178]], "Sr": [[9.646, 9.461, 2.074], [1.691, 5.184, 4.017], [9.686, 10.327, 6.571], [7.182, 9.69, 10.09], [8.645, 6.791, 8.593], [10.13, 1.129, 10.747], [0.725, 6.628, 0.51], [4.072, 4.666, 7.519], [9.309, 6.55, 4.475], [3.368, 3.842, 10.697], [1.75, 7.414, 7.335]]}}, "run_times": ["a learned potential's quench at 7 K/ps in LAMMPS, 4 melts to a run, 4 runs (396 to 398 atoms): 2,608 to 3,420 s each on 4 vCPUs (AMD EPYC).", "a learned potential's quench of 6 small cells in LAMMPS (78 atoms): 212 s on 4 vCPUs (AMD EPYC).", "r²SCAN relaxation, 6 runs (78 to 83 atoms): 20 to 152 s each on 16 vCPUs (AMD EPYC, Intel Xeon).", "r²SCAN single point, 6 runs (78 to 83 atoms): 9 to 15 s each on 16 vCPUs (AMD EPYC, Intel Xeon).", "HSE06 single point, 6 runs (78 to 83 atoms): 18 to 40 s each on 16 vCPUs (AMD EPYC, Intel Xeon)."]}